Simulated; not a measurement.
{"series": "Reactions with SiHCl3 in the gas: silylation, by its H–SiCl3, at a precursor's F", "what_changes": "the precursor, which may be a fragment of one or the product of its earlier exchanges, and may never have been made", "about": "These values are gathered from the members' own records, and the series may have further members that aren't given here. A pair of members is compared in the methods that have both. The methods disagree on it if two put it in opposite orders, each by more than any stated margin, and it's otherwise too close to tell if one is within that margin. Signs are counted likewise. A percentage is null where the mean size is within the margin. Agreement between methods doesn't show that they're right.", "quantities": [{"quantity": "the reaction's enthalpy at 298 K, in kJ/mol", "methods_and_checks": ["Single points in def2-TZVPD in PySCF, on ωB97X-D3(BJ) structures (or in a few cases ωB97X-V's) that the learned potential OrbMol-v2 proposed, with harmonic thermal terms. Each is one reaction of free molecules in the gas, which was listed by rule, and the pair may react faster in another way. Against measurements on small molecules, ωB97M-V missed three of our five marks. Its reaction enthalpies are off by 7 kJ/mol on average (8%) in 27 cases with no transition metal, which passed, and by 20 (24%) in 14 with one, which missed. Its 16 rates of abstraction are off threefold on average, which passed. Its 12 other rates are off twentyfold, and their changes between like cases by 106%, which missed. The worst are its only two of transition metals: Ti(NMe2)4 with NH3 is ten million times too slow, for no known reason, and Fe(CO)4 with H2, which changes spin, 20,000 times too fast. Its 20 activation energies are off by 7 kJ/mol (42%), which missed. In that order CCSD(T), which lacks that Ti case, is off by 6%, 16%, elevenfold, eightfold and 21%. Four more cases have no calculated rate. Nearly all the rates are of silanes and germanes, and none is of Mo, W, Ru, Rh or Ir, nor of an exchange between centres, a silylation, an addition to an oxo or a transfer of O."], "members": [{"member": "AlF3 + SiHCl3 → Al(SiCl3)F2 + HF", "ωB97M-V": 174.6, "PW6B95-D3(BJ)": 165.7, "PBE0-D3(BJ)": 154.0, "r²SCAN-D4": 173.7}, {"member": "GaF3 + SiHCl3 → Ga(SiCl3)F2 + HF", "ωB97M-V": 47.8, "PW6B95-D3(BJ)": 42.7, "PBE0-D3(BJ)": 35.3, "r²SCAN-D4": 48.1}, {"member": "HfF4 + SiHCl3 → Hf(SiCl3)F3 + HF", "note": "Its own record has doubts.", "ωB97M-V": 217.2, "PW6B95-D3(BJ)": 208.2, "PBE0-D3(BJ)": 205.0, "r²SCAN-D4": 220.3}, {"member": "InF3 + SiHCl3 → In(SiCl3)F2 + HF", "ωB97M-V": 0.1, "PW6B95-D3(BJ)": -7.3, "PBE0-D3(BJ)": -14.0, "r²SCAN-D4": 0.3}, {"member": "MoF5 + SiHCl3 → Mo(SiCl3)F4 + HF", "ωB97M-V": 75.9, "PW6B95-D3(BJ)": 70.4, "PBE0-D3(BJ)": 67.3, "r²SCAN-D4": 87.8}, {"member": "MoF6 + SiHCl3 → Mo(SiCl3)F5 + HF", "ωB97M-V": 80.7, "PW6B95-D3(BJ)": 77.6, "PBE0-D3(BJ)": 81.9, "r²SCAN-D4": 116.8}, {"member": "MoO2F2 + SiHCl3 → MoO2(SiCl3)F + HF", "note": "Its own record has doubts.", "ωB97M-V": 117.9, "PW6B95-D3(BJ)": 112.1, "PBE0-D3(BJ)": 106.5, "r²SCAN-D4": 131.8}, {"member": "MoOF4 + SiHCl3 → MoO(SiCl3)F3 + HF", "ωB97M-V": 94.2, "PW6B95-D3(BJ)": 90.5, "PBE0-D3(BJ)": 88.1, "r²SCAN-D4": 116.2}, {"member": "NbF5 + SiHCl3 → Nb(SiCl3)F4 + HF", "ωB97M-V": 160.8, "PW6B95-D3(BJ)": 152.1, "PBE0-D3(BJ)": 147.7, "r²SCAN-D4": 169.0}, {"member": "ReF6 + SiHCl3 → Re(SiCl3)F5 + HF", "note": "Its own record has doubts.", "ωB97M-V": 59.1, "PW6B95-D3(BJ)": 58.4, "PBE0-D3(BJ)": 61.3, "r²SCAN-D4": 84.9}, {"member": "RuF5 + SiHCl3 → Ru(SiCl3)F4 + HF (RuF5 as a quartet) (Ru(SiCl3)F4 as a quartet)", "note": "Its own record has doubts.", "ωB97M-V": -161.3, "PW6B95-D3(BJ)": -154.3, "PBE0-D3(BJ)": -150.1, "r²SCAN-D4": -117.1}, {"member": "RuOF4 + SiHCl3 → RuO(SiCl3)F3 + HF", "note": "Its own record has doubts.", "ωB97M-V": -96.9, "PW6B95-D3(BJ)": -94.4, "PBE0-D3(BJ)": -92.6, "r²SCAN-D4": -62.8}, {"member": "SiF4 + SiHCl3 → SiCl3SiF3 + HF", "ωB97M-V": 169.4, "PW6B95-D3(BJ)": 162.2, "PBE0-D3(BJ)": 149.8, "r²SCAN-D4": 167.4}, {"member": "TaF5 + SiHCl3 → Ta(SiCl3)F4 + HF", "ωB97M-V": 179.9, "PW6B95-D3(BJ)": 171.1, "PBE0-D3(BJ)": 164.9, "r²SCAN-D4": 184.5}, {"member": "TiF4 + SiHCl3 → Ti(SiCl3)F3 + HF", "ωB97M-V": 193.0, "PW6B95-D3(BJ)": 186.7, "PBE0-D3(BJ)": 182.1, "r²SCAN-D4": 203.6}, {"member": "WF6 + SiHCl3 → W(SiCl3)F5 + HF", "ωB97M-V": 167.5, "PW6B95-D3(BJ)": 161.0, "PBE0-D3(BJ)": 159.1, "r²SCAN-D4": 182.2}, {"member": "WOF4 + SiHCl3 → WO(SiCl3)F3 + HF", "ωB97M-V": 131.2, "PW6B95-D3(BJ)": 126.0, "PBE0-D3(BJ)": 120.6, "r²SCAN-D4": 143.4}, {"member": "ZrF4 + SiHCl3 → Zr(SiCl3)F3 + HF", "note": "Its own record has doubts.", "ωB97M-V": 217.7, "PW6B95-D3(BJ)": 207.8, "PBE0-D3(BJ)": 204.5, "r²SCAN-D4": 219.7}], "agreement": {"margin": 4.0, "all methods": {"on_each_member's_sign": {"agree": 17, "disagree": 0, "too_close_to_tell": 1}, "on_each_pair's_order": {"agree": 145, "disagree": 1, "too_close_to_tell": 7}}, "PW6B95-D3(BJ) against ωB97M-V": {"on_each_member's_sign": {"agree": 17, "disagree": 0, "too_close_to_tell": 1}, "on_each_pair's_order": {"agree": 150, "disagree": 0, "too_close_to_tell": 3}, "mean_difference": -5.13, "mean_absolute_difference_as_percent_of_the_mean_size": 4.7, "mean_absolute_difference_in_changes_between_members_as_percent_of_their_mean_size": 4.0}, "PBE0-D3(BJ) against ωB97M-V": {"on_each_member's_sign": {"agree": 17, "disagree": 0, "too_close_to_tell": 1}, "on_each_pair's_order": {"agree": 149, "disagree": 1, "too_close_to_tell": 3}, "mean_difference": -8.74, "mean_absolute_difference_as_percent_of_the_mean_size": 8.3, "mean_absolute_difference_in_changes_between_members_as_percent_of_their_mean_size": 8.1}, "r²SCAN-D4 against ωB97M-V": {"on_each_member's_sign": {"agree": 17, "disagree": 0, "too_close_to_tell": 1}, "on_each_pair's_order": {"agree": 146, "disagree": 1, "too_close_to_tell": 6}, "mean_difference": 13.4, "mean_absolute_difference_as_percent_of_the_mean_size": 10.5, "mean_absolute_difference_in_changes_between_members_as_percent_of_their_mean_size": 13.6}}}, {"quantity": "the enthalpy of the fastest path's highest saddle over the free reactants at 298 K, in kJ/mol", "methods_and_checks": ["Single points in def2-TZVPD in PySCF, on ωB97X-D3(BJ) structures (or in a few cases ωB97X-V's) that the learned potential OrbMol-v2 proposed, with harmonic thermal terms. Each is one reaction of free molecules in the gas, which was listed by rule, and the pair may react faster in another way. Against measurements on small molecules, ωB97M-V missed three of our five marks. Its reaction enthalpies are off by 7 kJ/mol on average (8%) in 27 cases with no transition metal, which passed, and by 20 (24%) in 14 with one, which missed. Its 16 rates of abstraction are off threefold on average, which passed. Its 12 other rates are off twentyfold, and their changes between like cases by 106%, which missed. The worst are its only two of transition metals: Ti(NMe2)4 with NH3 is ten million times too slow, for no known reason, and Fe(CO)4 with H2, which changes spin, 20,000 times too fast. Its 20 activation energies are off by 7 kJ/mol (42%), which missed. In that order CCSD(T), which lacks that Ti case, is off by 6%, 16%, elevenfold, eightfold and 21%. Four more cases have no calculated rate. Nearly all the rates are of silanes and germanes, and none is of Mo, W, Ru, Rh or Ir, nor of an exchange between centres, a silylation, an addition to an oxo or a transfer of O."], "members": [{"member": "AlF3 + SiHCl3 → Al(SiCl3)F2 + HF", "ωB97M-V": 167.8, "PW6B95-D3(BJ)": 158.1, "PBE0-D3(BJ)": 147.0, "r²SCAN-D4": 151.2}, {"member": "GaF3 + SiHCl3 → Ga(SiCl3)F2 + HF", "ωB97M-V": 131.5, "PW6B95-D3(BJ)": 124.9, "PBE0-D3(BJ)": 111.3, "r²SCAN-D4": 106.2}, {"member": "HfF4 + SiHCl3 → Hf(SiCl3)F3 + HF", "note": "Its own record has doubts.", "ωB97M-V": 197.1, "PW6B95-D3(BJ)": 191.9, "PBE0-D3(BJ)": 185.1, "r²SCAN-D4": 185.1}, {"member": "InF3 + SiHCl3 → In(SiCl3)F2 + HF", "ωB97M-V": 85.2, "PW6B95-D3(BJ)": 80.2, "PBE0-D3(BJ)": 69.4, "r²SCAN-D4": 68.5}, {"member": "MoF5 + SiHCl3 → Mo(SiCl3)F4 + HF", "ωB97M-V": 153.7, "PW6B95-D3(BJ)": 141.3, "PBE0-D3(BJ)": 134.6, "r²SCAN-D4": 129.2}, {"member": "MoO2F2 + SiHCl3 → MoO2(SiCl3)F + HF", "note": "Its own record has doubts.", "ωB97M-V": 187.2, "PW6B95-D3(BJ)": 178.4, "PBE0-D3(BJ)": 166.2, "r²SCAN-D4": 169.0}, {"member": "MoOF4 + SiHCl3 → MoO(SiCl3)F3 + HF", "ωB97M-V": 202.7, "PW6B95-D3(BJ)": 193.4, "PBE0-D3(BJ)": 183.2, "r²SCAN-D4": 184.2}, {"member": "NbF5 + SiHCl3 → Nb(SiCl3)F4 + HF", "ωB97M-V": 172.0, "PW6B95-D3(BJ)": 159.2, "PBE0-D3(BJ)": 154.3, "r²SCAN-D4": 152.5}, {"member": "RuF5 + SiHCl3 → Ru(SiCl3)F4 + HF (RuF5 as a quartet) (Ru(SiCl3)F4 as a quartet)", "note": "Its own record has doubts.", "ωB97M-V": 71.8, "PW6B95-D3(BJ)": 66.1, "PBE0-D3(BJ)": 57.2, "r²SCAN-D4": 49.9}, {"member": "RuOF4 + SiHCl3 → RuO(SiCl3)F3 + HF", "note": "Its own record has doubts.", "ωB97M-V": 142.4, "PW6B95-D3(BJ)": 132.9, "PBE0-D3(BJ)": 126.2, "r²SCAN-D4": 115.0}, {"member": "SiF4 + SiHCl3 → SiCl3SiF3 + HF", "ωB97M-V": 310.2, "PW6B95-D3(BJ)": 302.6, "PBE0-D3(BJ)": 287.2, "r²SCAN-D4": 286.4}, {"member": "TaF5 + SiHCl3 → Ta(SiCl3)F4 + HF", "ωB97M-V": 174.9, "PW6B95-D3(BJ)": 164.1, "PBE0-D3(BJ)": 159.3, "r²SCAN-D4": 159.7}, {"member": "TiF4 + SiHCl3 → Ti(SiCl3)F3 + HF", "ωB97M-V": 221.6, "PW6B95-D3(BJ)": 212.5, "PBE0-D3(BJ)": 200.6, "r²SCAN-D4": 199.0}, {"member": "WF6 + SiHCl3 → W(SiCl3)F5 + HF", "ωB97M-V": 234.8, "PW6B95-D3(BJ)": 222.5, "PBE0-D3(BJ)": 216.6, "r²SCAN-D4": 214.9}, {"member": "WOF4 + SiHCl3 → WO(SiCl3)F3 + HF", "ωB97M-V": 209.4, "PW6B95-D3(BJ)": 201.6, "PBE0-D3(BJ)": 190.2, "r²SCAN-D4": 191.1}], "agreement": {"margin": 4.0, "all methods": {"on_each_member's_sign": {"agree": 15, "disagree": 0}, "on_each_pair's_order": {"agree": 102, "disagree": 0, "too_close_to_tell": 3}}, "PW6B95-D3(BJ) against ωB97M-V": {"on_each_member's_sign": {"agree": 15, "disagree": 0}, "on_each_pair's_order": {"agree": 102, "disagree": 0, "too_close_to_tell": 3}, "mean_difference": -8.84, "mean_absolute_difference_as_percent_of_the_mean_size": 5.0, "mean_absolute_difference_in_changes_between_members_as_percent_of_their_mean_size": 4.5}, "PBE0-D3(BJ) against ωB97M-V": {"on_each_member's_sign": {"agree": 15, "disagree": 0}, "on_each_pair's_order": {"agree": 103, "disagree": 0, "too_close_to_tell": 2}, "mean_difference": -18.3, "mean_absolute_difference_as_percent_of_the_mean_size": 10.3, "mean_absolute_difference_in_changes_between_members_as_percent_of_their_mean_size": 5.1}, "r²SCAN-D4 against ωB97M-V": {"on_each_member's_sign": {"agree": 15, "disagree": 0}, "on_each_pair's_order": {"agree": 102, "disagree": 0, "too_close_to_tell": 3}, "mean_difference": -20.0, "mean_absolute_difference_as_percent_of_the_mean_size": 11.3, "mean_absolute_difference_in_changes_between_members_as_percent_of_their_mean_size": 7.4}}}]}